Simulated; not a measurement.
{"formula": "Ca10(PO4)6Te", "space_group": "P-3", "property": "elastic stiffness", "method": {"name": "r²SCAN, from the stresses under strains of about 1% with the atoms relaxed, at 0 K", "program": "dft", "known_error": "In our tests of r²SCAN on semiconductors and insulators without moments, the bulk modulus was typically 6% from the measured one (167 crystals), and the shear modulus 4%, mostly too high (57)."}, "notes": ["The constants are the independent ones, in Voigt's notation, with x along a and y in the plane of a and b.", "The first three moduli are a polycrystal's, as Hill's means of Reuss's and Voigt's bounds, and they give the sound speeds and the Debye temperature. The hydrostatic bulk modulus is a single crystal's, in the limit of zero pressure. The minimum conductivity is Cahill's estimate of what vibrations alone would carry in the same solid fully disordered, at high temperature, and isn't the crystal's.", "An elastically stable crystal can still have unstable vibrations.", "The values leave out spin–orbit coupling.", "The remaining notes are on the crystal's structure and ground state.", "The gap in r²SCAN is typically 20 to 30% too narrow, by our tests.", "With spin–orbit coupling a gap in r²SCAN is usually too narrow, so it needn't be nearer the real one than the gap without."], "caution": "The crystal's structure or ground state is in some doubt; see the notes after the results.", "structure": {"cell": {"a": 9.58, "c": 6.847}, "sites": [["Ca", "2d", "1/3", "2/3", 0.0098], ["Ca", "2d", "1/3", "2/3", 0.5187], ["Ca", "6g", 0.0176, 0.273, 0.7398], ["P", "6g", 0.0302, 0.4024, 0.2476], ["O", "6g", 0.0735, 0.3096, 0.3977], ["O", "6g", 0.0965, 0.3964, 0.0461], ["O", "6g", 0.1171, 0.5838, 0.3031], ["O", "6g", 0.1548, 0.6706, 0.7523], ["Te", "1a", 0, 0, 0]], "relaxed_in": "r²SCAN", "starting_structure": "a guess, made by putting other elements into another crystal's structure, and relaxing or resizing it with learned potentials"}, "values": {"bulk_modulus_GPa": 87.5, "shear_modulus_GPa": 42.9, "young_modulus_GPa": 111, "poisson_ratio": 0.29, "elastically_stable": true, "elastic_constants_GPa": {"C11": 131, "C12": 51.8, "C13": 63.3, "C33": 180, "C44": 44.3, "C14": -0.3, "C15": -5.0}, "density_g_per_cm3": 3.35, "hydrostatic_bulk_modulus_GPa": 86.1, "bulk_modulus_bounds_GPa": [86.1, 88.9], "shear_modulus_bounds_GPa": [42.4, 43.3], "universal_anisotropy_index": 0.15, "bulk_over_shear_modulus": 2.04, "young_moduli_along_x_y_z_GPa": [100, 100, 137], "linear_compressibilities_along_x_y_z_per_TPa": [4.67, 4.67, 2.26], "longitudinal_sound_speed_km_per_s": 6.57, "transverse_sound_speed_km_per_s": 3.58, "mean_sound_speed_km_per_s": 3.99, "debye_temperature_K": 502, "minimum_lattice_thermal_conductivity_W_per_m_K": 1.4}, "ground_state": {"method": "r²SCAN", "program": "dft", "energy_above_hull_meV_per_atom": 0, "magnetic_order": "none"}, "notes_on_the_results": {"notes": ["The remaining notes are on the crystal's structure and ground state.", "The ground state's band edges weren't searched for again with spin–orbit coupling, so its gap with that may be too wide."]}, "run_times": {"this_property": ["r²SCAN relaxation in a fixed cell for the elastic constants, 5 runs (41 atoms, 36 k-points): from 17 s (2 steps) to 84 s (6 steps) on 16 vCPUs, summing to 4.3 min."]}}